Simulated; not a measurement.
{"material": "Fm-3m HfB₁₂(111) on Pnma MoO₃(100)", "family": "metals on semiconductors and insulators", "design": {"substrate": "MoO3", "film": "HfB12", "fit": 1}, "method": "One abrupt interface between two stoichiometric slabs in vacuum, at 0 K, with the film strained to the substrate. Indices are on the axes of each space group's standard setting. Each crystal was relaxed beforehand in r²SCAN+rVV10 in VASP. The learned potential PET-MAD ranked its faces and endings, and with D3 chose the arrangement, and but for magnetic metals and some other magnets set the film's thinning and inner displacements and each slab's far face, which DFT holds as they are. r²SCAN+rVV10 in our DFT code (PAW, 480 eV, dipole correction) relaxed up to 6 Å on each side of the interface, and the same atoms of each slab alone, for up to three pairs of endings. The values are those of the pair with the highest work of separation less the cost of its two cuts, which is the potential's less what the bare slabs gain in DFT. Band edges are those of the unstrained bulk crystals in HSE06, plus any spin–orbit shift from r²SCAN in VASP, lined up by the atoms' potentials in each slab's middle, and followed to the interface along any field there.", "check_against_measurements": {"summary": "The barriers were compared with published measurements on 249 pairs, whatever face was measured and with a pair's two barriers related by its measured gap, and were 0.45 eV off for electrons and 0.53 for holes (root mean square), with the largest misses on wide gaps. Their differences between two substrates under one metal beat predicting none, though for electrons only narrowly without the gaps of over 5 eV, but those between two metals on one substrate didn't: they were 0.44 eV off against 0.38, though 70% of those measured at 0.2 eV or more had the right sign. The works were compared with those of 62 pairs, mostly from liquid drops on ceramics or glass and then raised by 28% (the median by which the solid metals' calculated surface energies exceed their liquids' measured surface tensions), and were 0.76 J/m² too high on average, most of all on nitrides, SiC and diamond, and their differences were worse than predicting none (1.04 against 0.54 J/m²). The dipole is unchecked. Where two metals' barriers were calculated to differ by 0.65 eV or more, the measured difference was typically a third of that, so a ranking of metals is the calculation's, and may not hold in real contacts. The 25 electron barriers that were calculated at 0.6 eV or less, with 1.5 eV or more for holes, were 0.5 eV too low on average. About a fifth of the library was added after this comparison: most of its magnets, ordered alloys and semimetals, every crystal of over 24 atoms, and those with Pr, Nd or a noble gas. Eleven electron barriers with those metals, seven of them Cr's, were then 0.77 eV off, or 0.43 without Cr on BN, which was 2.2 eV too low. Three more were stopped unfinished.", "properties": {"electron barrier": {"bar": "missed, with an error in a change of substrate of 0.63 eV, against a bar of 0.40 and 1.31 for predicting no change", "least_change_taken_as_resolved": "0.65 eV"}, "hole barrier": {"bar": "missed, with an error in a change of substrate of 0.80 eV, against a bar of 0.40 and 1.71 for predicting no change", "least_change_taken_as_resolved": "0.8 eV"}}, "failed": {"a barrier's change between two metals on one substrate": "an error of 0.44 eV, against a bar of 0.40 and 0.38 for predicting no change", "work of separation": "an error in a change of 1.04 J/m², against a bar of 0.45 and 0.54 for predicting no change"}}, "known_limit": "Against measurements of liquid metals on crystals with a gap, this method's works of separation did worse than predicting no change. They are those of ideal, clean faces, and can be many times the measured ones, above all on diamond, SiC and nitrides.", "warnings": ["Nothing tests how far the two crystals would react in time, or whether this interface could be grown. Other faces, endings or oxygen contents can give very different values."], "caution": "Some of these results are doubtful; see the notes after them.", "substrate": {"formula": "MoO3", "space_group": "Pnma", "lattice_lengths_A": [13.616, 3.687, 3.901], "face": "(100)", "cells_in_the_ending": 1, "outer_planes_before_relaxing": "O, MoO at 1.8 Å, O at 2.2 Å", "on_the_relaxed_bare_face": "each element's outermost atom lies at a depth of 0.0 Å for O and 1.7 Å for Mo", "hse06_gap_eV": 3.2, "r2scan_rvv10_gap_without_spin_orbit_coupling_eV": 2.25, "spin_orbit_coupling_included": true, "bare_ionisation_energy_eV": 9.53, "bare_electron_affinity_eV": 6.33}, "film": {"formula": "HfB12", "space_group": "Fm-3m", "lattice_lengths_A": [7.364, 7.364, 7.364], "face": "(111)", "cells_in_the_ending": 1, "outer_planes_before_relaxing": "B₃, Hf at 0.7 Å, B₃ at 1.4 Å, B₆ at 2.8 Å", "on_the_relaxed_bare_face": "each element's outermost atom lies at a depth of 0.0 Å for B and 0.8 Å for Hf", "note": "The lattice lengths are the unstrained crystal's, and the bare levels the strained film's.", "bare_work_function_eV": 5.25}, "fit": "3 cells of HfB₁₂(111) on 5 of MoO₃(100), with [10-1] along [011], in 71.9 Å² and 237 atoms; the film is strained by +4.6% and −2.4% in the plane and −0.1% along its normal", "values": {"electron_barrier_eV": 0.23, "hole_barrier_eV": 2.97, "work_of_separation_J_per_m2": 1.53, "shortest_distance_across_A": 1.37, "interface_dipole_eV": -1.3}, "standard_errors": {"electron_barrier_eV": 0.2, "hole_barrier_eV": 0.2, "interface_dipole_eV": 0.2}, "definitions": {"electron_barrier_eV": "The substrate's conduction edge less the Fermi level.", "hole_barrier_eV": "The Fermi level less the substrate's valence edge.", "work_of_separation_J_per_m2": "The energy to part the interface into two relaxed slabs, with the film still strained.", "shortest_distance_across_A": "The shortest distance between an atom of the substrate and one of the film.", "interface_dipole_eV": "How far joining raises the film's levels against the substrate's, from where a common vacuum level puts them.", "standard_errors": "Rough allowances for tied endings, a field in a slab, charge in r²SCAN's bands or a semimetal's gap on the k-mesh. They aren't statistical, and leave out the method's own error."}, "search": ["the learned potential PET-MAD, with D3's dispersion, relaxed 32 placings of 2 pairs of endings, and has a work of separation of 1.85 J/m² for this one", "MoO₃ ends, before relaxing and in one cell of its face, in O, MoO at 1.8 Å, O at 2.2 Å", "HfB₁₂ ends, before relaxing and in one cell of its face, in B₃, Hf at 0.7 Å, B₃ at 1.4 Å, B₆ at 2.8 Å"], "other_endings": ["in the same DFT with HfB₁₂ ending in B₆, B₃ at 1.4 Å, Hf at 2.1 Å, B₃ at 2.8 Å, which ranks 0.28 J/m² behind: electron barrier 0.24 eV, hole barrier 2.96 eV, dipole −0.48 eV and work of separation 1.14 J/m², with a bare work function of 6.09 eV for HfB₁₂ and B–O nearest across (its joined cell's furthest atom, of B, moved 0.60 Å; less sure, for charge in r²SCAN's own bands and the start of a reaction or of mixing)"], "bonding": "shortest distance across 1.37 Å (B–O, the film's atom first); contacts within 1.17 times their covalent radii and 0.7 Å of both atoms' shortest: B–O 5.6 per nm² at 1.37–1.39 Å, Hf–O 1.4 per nm² at 2.11 Å", "structure": {"cell_A": [[3.687, 3.901, 0.0], [-11.061, 7.803, 0.0], [0.0, 0.0, 46.08]], "symbols": "O Mo O O O O Mo O O Mo O O O O Mo O O Mo O O O O Mo O O Mo O O O O Mo O O Mo O O O O Mo O O Mo O O O O Mo O O Mo O O O O Mo O O Mo O O O O Mo O O Mo O O O O Mo O O Mo O O O O Mo O O Mo O O O O Mo O O Mo O O O O Mo O O Mo O O O O Mo O O Mo O O O O Mo O O Mo O O O O Mo O B B B B B B B B B Hf B B B B B B B B B B B B Hf B B B B B B B B B B B B Hf B B B B B B B B B B B B Hf B B B B B B B B B B B B Hf B B B B B B B B B B B B Hf B B B B B B B B B B B B Hf B B B B B B B B B B B B Hf B B B B B B B B B B B B Hf B B B", "substrate_atoms": 120, "positions_from_the_learned_potential_A": [[-6.45, 7.92, 6.77], [-6.45, 8.09, 8.43], [-6.46, 9.82, 8.65], [-4.61, 7.79, 8.97], [-10.14, 7.8, 10.81], [-4.61, 9.68, 11.11], [-8.3, 7.51, 11.33], [-8.3, 7.67, 13.0], [-6.45, 9.62, 13.59], [-6.45, 9.45, 15.26], [-10.14, 7.72, 15.48], [-4.61, 9.75, 15.79], [-6.45, 9.75, 17.61], [-4.61, 7.89, 17.92], [-8.3, 6.15, 18.14], [-8.3, 5.99, 19.81], [-6.45, 7.94, 20.4], [-6.44, 8.06, 22.05], [-6.42, 9.82, 22.29], [-4.61, 7.82, 22.77], [-10.21, 7.77, 24.33], [-4.63, 9.72, 24.72], [-8.31, 7.6, 24.84], [-8.87, 7.64, 26.61], [-2.77, 4.01, 6.77], [-2.77, 4.18, 8.43], [-2.77, 5.92, 8.65], [-0.93, 3.89, 8.97], [-2.77, 7.8, 10.81], [-0.93, 5.78, 11.11], [-4.61, 3.61, 11.33], [-4.61, 3.77, 13.0], [-2.77, 5.72, 13.59], [-2.77, 5.55, 15.26], [-2.77, 7.72, 15.48], [-0.92, 5.85, 15.79], [-2.77, 5.85, 17.61], [-0.92, 3.98, 17.92], [-0.92, 6.15, 18.14], [-0.92, 5.99, 19.81], [-2.77, 4.04, 20.4], [-2.74, 4.23, 22.05], [-2.74, 5.99, 22.29], [-0.91, 3.94, 22.64], [-2.64, 7.97, 24.55], [-0.91, 5.88, 24.99], [-4.55, 3.71, 24.84], [-4.24, 4.02, 26.62], [-2.77, 7.92, 6.77], [-2.77, 8.09, 8.43], [-6.46, 5.92, 8.65], [-4.61, 3.89, 8.97], [-6.46, 7.8, 10.81], [-4.61, 5.78, 11.11], [-4.61, 7.51, 11.33], [-4.61, 7.67, 13.0], [-6.45, 5.72, 13.59], [-6.45, 5.55, 15.26], [-6.45, 7.72, 15.48], [-4.61, 5.85, 15.79], [-6.45, 5.85, 17.61], [-4.61, 3.98, 17.92], [-4.61, 6.15, 18.14], [-4.61, 5.99, 19.81], [-2.77, 7.94, 20.4], [-2.75, 8.09, 22.06], [-6.45, 5.95, 22.31], [-4.59, 3.95, 22.68], [-6.47, 7.77, 24.93], [-4.47, 5.95, 24.89], [-4.54, 7.7, 24.87], [-4.1, 8.14, 26.87], [-10.14, 7.92, 6.77], [-10.14, 8.09, 8.43], [0.92, 2.02, 8.65], [-8.3, 7.79, 8.97], [0.92, 3.9, 10.81], [-8.3, 9.68, 11.11], [2.76, 3.61, 11.33], [2.77, 3.77, 13.0], [0.92, 1.82, 13.59], [0.92, 1.65, 15.26], [0.92, 3.82, 15.48], [-8.3, 9.75, 15.79], [0.92, 1.95, 17.61], [-8.3, 7.89, 17.92], [-8.3, 10.05, 18.14], [-8.3, 9.89, 19.81], [-10.14, 7.94, 20.4], [-10.15, 8.07, 22.06], [0.89, 2.01, 22.3], [-8.25, 7.85, 22.73], [0.83, 3.92, 24.52], [-8.37, 9.67, 24.86], [2.75, 3.62, 24.76], [2.87, 3.93, 26.57], [0.92, 4.01, 6.77], [0.92, 4.18, 8.43], [-2.77, 2.02, 8.65], [2.76, 3.89, 8.97], [-2.77, 3.9, 10.81], [-0.93, 1.88, 11.11], [-0.92, 3.61, 11.33], [-0.92, 3.77, 13.0], [0.92, 5.72, 13.59], [0.92, 5.55, 15.26], [-2.77, 3.82, 15.48], [-0.92, 1.95, 15.79], [-2.77, 1.95, 17.61], [2.77, 3.98, 17.92], [-0.92, 2.25, 18.14], [-0.92, 2.08, 19.81], [0.92, 4.04, 20.4], [0.89, 4.21, 22.05], [-2.76, 2.05, 22.29], [2.72, 3.85, 22.66], [-2.69, 4.0, 24.34], [-0.97, 1.84, 24.63], [-0.96, 3.55, 24.93], [-1.17, 3.45, 26.7], [-8.09, 10.78, 39.27], [-9.24, 9.53, 39.31], [2.57, 4.6, 38.96], [0.85, 5.1, 38.95], [0.18, 2.17, 39.19], [-0.25, 3.83, 39.19], [-7.1, 11.35, 37.8], [-0.2, 1.36, 37.66], [-9.58, 8.79, 37.71], [1.27, 3.38, 37.1], [-7.37, 10.39, 36.38], [-0.82, 2.15, 36.34], [-8.64, 9.13, 36.35], [0.92, 5.5, 34.93], [-0.24, 4.24, 34.92], [1.75, 2.05, 34.92], [0.15, 2.47, 34.92], [2.98, 3.38, 34.92], [-1.07, 1.15, 34.92], [-1.78, 1.9, 33.48], [-8.36, 10.15, 33.47], [-0.53, 3.21, 33.48], [0.54, 0.75, 32.8], [1.65, 4.83, 32.12], [2.06, 3.09, 32.13], [0.37, 3.56, 32.11], [0.09, 2.51, 30.68], [-1.07, 1.25, 30.66], [-6.41, 10.78, 30.67], [3.04, 3.4, 30.69], [-8.88, 8.2, 30.7], [1.78, 2.07, 30.72], [1.09, 2.88, 29.22], [0.75, 4.63, 29.19], [2.44, 4.11, 29.19], [-1.48, 2.89, 28.72], [0.85, 1.71, 28.09], [-9.49, 8.03, 27.78], [-0.34, 0.5, 27.78], [-6.86, 5.58, 39.27], [-4.33, 8.23, 39.31], [-7.26, 7.21, 38.96], [-8.98, 7.7, 38.95], [-5.97, 8.67, 39.19], [-6.4, 10.33, 39.19], [-5.87, 6.15, 37.8], [-6.35, 7.86, 37.66], [-4.67, 7.49, 37.71], [-4.88, 9.88, 37.1], [-6.14, 5.19, 36.38], [-6.97, 8.66, 36.34], [-3.72, 7.83, 36.35], [-8.91, 8.1, 34.93], [-6.38, 10.74, 34.92], [-4.4, 8.56, 34.92], [-5.99, 8.98, 34.92], [-6.85, 5.98, 34.92], [-7.22, 7.65, 34.92], [-7.92, 8.4, 33.48], [-3.44, 8.85, 33.47], [-6.67, 9.71, 33.48], [-5.6, 7.25, 32.8], [-8.17, 7.42, 32.12], [-7.78, 5.67, 32.14], [-5.76, 10.05, 32.13], [-6.0, 9.03, 30.67], [-7.18, 7.78, 30.69], [-5.21, 5.56, 30.76], [-6.81, 6.0, 30.73], [-3.98, 6.88, 30.65], [-4.33, 8.56, 30.69], [-4.93, 9.34, 29.2], [-9.1, 7.19, 29.21], [-7.33, 6.77, 29.2], [-7.71, 9.47, 28.91], [-5.12, 8.28, 27.82], [-5.63, 6.46, 28.25], [-6.61, 7.59, 27.86], [-1.95, 4.28, 39.27], [-3.1, 3.03, 39.31], [-2.34, 5.91, 38.96], [-4.06, 6.4, 38.95], [-4.74, 3.47, 39.19], [-5.17, 5.13, 39.19], [-0.96, 4.85, 37.8], [-1.43, 6.56, 37.66], [0.25, 6.19, 37.71], [-3.65, 4.68, 37.1], [-1.23, 3.88, 36.38], [-2.05, 7.36, 36.34], [-2.49, 2.63, 36.35], [-4.0, 6.8, 34.93], [-5.15, 5.54, 34.92], [-3.17, 3.35, 34.92], [-4.76, 3.78, 34.92], [-1.93, 4.68, 34.92], [-2.3, 6.35, 34.92], [-3.01, 7.1, 33.48], [-2.21, 3.65, 33.47], [-5.44, 4.51, 33.48], [-0.69, 5.95, 32.8], [-3.29, 6.12, 32.12], [-2.82, 4.39, 32.12], [-4.51, 4.8, 32.15], [-4.81, 3.81, 30.71], [-2.28, 6.45, 30.69], [-0.31, 4.25, 30.62], [-1.93, 4.67, 30.6], [0.91, 5.59, 30.7], [-3.14, 3.35, 30.7], [-3.81, 4.14, 29.26], [-4.44, 5.83, 29.22], [-2.72, 5.55, 29.18], [-2.74, 8.11, 28.85], [-4.11, 3.3, 27.81], [0.06, 5.62, 28.08], [-1.53, 5.96, 28.17]], "relaxed_positions_A": [[-6.45, 7.92, 6.77], [-6.45, 8.09, 8.43], [-6.46, 9.82, 8.65], [-4.61, 7.79, 8.97], [-10.14, 7.8, 10.81], [-4.61, 9.68, 11.11], [-8.3, 7.51, 11.33], [-8.3, 7.67, 13.0], [-6.45, 9.62, 13.59], [-6.45, 9.45, 15.26], [-10.14, 7.72, 15.48], [-4.61, 9.75, 15.79], [-6.45, 9.75, 17.61], [-4.61, 7.89, 17.92], [-8.3, 6.15, 18.14], [-8.3, 5.99, 19.81], [-6.45, 7.94, 20.4], [-6.43, 8.01, 22.06], [-6.42, 9.8, 22.29], [-4.6, 7.85, 22.79], [-10.22, 7.78, 24.29], [-4.61, 9.76, 24.75], [-8.33, 7.64, 24.86], [-8.95, 7.62, 26.63], [-2.77, 4.01, 6.77], [-2.77, 4.18, 8.43], [-2.77, 5.92, 8.65], [-0.93, 3.89, 8.97], [-2.77, 7.8, 10.81], [-0.93, 5.78, 11.11], [-4.61, 3.61, 11.33], [-4.61, 3.77, 13.0], [-2.77, 5.72, 13.59], [-2.77, 5.55, 15.26], [-2.77, 7.72, 15.48], [-0.92, 5.85, 15.79], [-2.77, 5.85, 17.61], [-0.92, 3.98, 17.92], [-0.92, 6.15, 18.14], [-0.92, 5.99, 19.81], [-2.77, 4.04, 20.4], [-2.73, 4.17, 22.06], [-2.73, 5.99, 22.29], [-0.89, 3.99, 22.68], [-2.64, 7.92, 24.7], [-0.86, 5.93, 25.02], [-4.53, 3.77, 24.84], [-4.14, 4.12, 26.63], [-2.77, 7.92, 6.77], [-2.77, 8.09, 8.43], [-6.46, 5.92, 8.65], [-4.61, 3.89, 8.97], [-6.46, 7.8, 10.81], [-4.61, 5.78, 11.11], [-4.61, 7.51, 11.33], [-4.61, 7.67, 13.0], [-6.45, 5.72, 13.59], [-6.45, 5.55, 15.26], [-6.45, 7.72, 15.48], [-4.61, 5.85, 15.79], [-6.45, 5.85, 17.61], [-4.61, 3.98, 17.92], [-4.61, 6.15, 18.14], [-4.61, 5.99, 19.81], [-2.77, 7.94, 20.4], [-2.76, 8.02, 22.06], [-6.45, 5.94, 22.32], [-4.59, 4.0, 22.74], [-6.49, 7.82, 24.96], [-4.51, 5.98, 24.88], [-4.55, 7.73, 24.88], [-4.14, 8.12, 26.93], [-10.14, 7.92, 6.77], [-10.14, 8.09, 8.43], [0.92, 2.02, 8.65], [-8.3, 7.79, 8.97], [0.92, 3.9, 10.81], [-8.3, 9.68, 11.11], [2.76, 3.61, 11.33], [2.77, 3.77, 13.0], [0.92, 1.82, 13.59], [0.92, 1.65, 15.26], [0.92, 3.82, 15.48], [-8.3, 9.75, 15.79], [0.92, 1.95, 17.61], [-8.3, 7.89, 17.92], [-8.3, 10.05, 18.14], [-8.3, 9.89, 19.81], [-10.14, 7.94, 20.4], [-10.14, 8.04, 22.07], [0.89, 2.01, 22.29], [-8.26, 7.87, 22.77], [0.88, 3.95, 24.48], [-8.39, 9.72, 24.91], [2.75, 3.71, 24.82], [2.84, 3.89, 26.67], [0.92, 4.01, 6.77], [0.92, 4.18, 8.43], [-2.77, 2.02, 8.65], [2.76, 3.89, 8.97], [-2.77, 3.9, 10.81], [-0.93, 1.88, 11.11], [-0.92, 3.61, 11.33], [-0.92, 3.77, 13.0], [0.92, 5.72, 13.59], [0.92, 5.55, 15.26], [-2.77, 3.82, 15.48], [-0.92, 1.95, 15.79], [-2.77, 1.95, 17.61], [2.77, 3.98, 17.92], [-0.92, 2.25, 18.14], [-0.92, 2.08, 19.81], [0.92, 4.04, 20.4], [0.91, 4.18, 22.06], [-2.74, 2.06, 22.27], [2.73, 3.9, 22.69], [-2.65, 3.99, 24.36], [-0.92, 1.91, 24.8], [-0.92, 3.68, 24.98], [-1.06, 3.65, 26.79], [-8.12, 10.78, 39.33], [-9.27, 9.53, 39.37], [2.55, 4.6, 39.02], [0.82, 5.1, 39.01], [0.15, 2.17, 39.25], [-0.28, 3.83, 39.25], [-7.13, 11.35, 37.86], [-0.23, 1.36, 37.72], [-9.61, 8.79, 37.77], [1.24, 3.38, 37.16], [-7.4, 10.39, 36.44], [-0.85, 2.15, 36.4], [-8.66, 9.13, 36.41], [0.89, 5.5, 34.99], [-0.26, 4.24, 34.98], [1.72, 2.05, 34.98], [0.12, 2.47, 34.98], [2.95, 3.38, 34.98], [-1.1, 1.14, 34.98], [-1.81, 1.9, 33.54], [-8.39, 10.15, 33.53], [-0.56, 3.21, 33.54], [0.51, 0.75, 32.86], [1.63, 4.82, 32.18], [2.03, 3.09, 32.19], [0.34, 3.56, 32.18], [0.08, 2.52, 30.75], [-1.09, 1.26, 30.72], [-6.44, 10.79, 30.74], [3.02, 3.41, 30.77], [-8.89, 8.21, 30.72], [1.78, 2.09, 30.76], [1.09, 2.91, 29.28], [0.71, 4.66, 29.27], [2.41, 4.13, 29.28], [-1.47, 2.91, 28.72], [0.83, 1.72, 28.15], [-9.51, 8.02, 27.81], [-0.39, 0.49, 27.87], [-6.89, 5.58, 39.33], [-4.36, 8.23, 39.37], [-7.29, 7.2, 39.02], [-9.01, 7.7, 39.01], [-6.0, 8.67, 39.25], [-6.42, 10.33, 39.25], [-5.9, 6.15, 37.86], [-6.38, 7.86, 37.72], [-4.69, 7.49, 37.77], [-4.9, 9.88, 37.16], [-6.17, 5.18, 36.44], [-6.99, 8.66, 36.4], [-3.75, 7.83, 36.41], [-8.94, 8.1, 34.99], [-6.41, 10.74, 34.98], [-4.42, 8.56, 34.98], [-6.02, 8.98, 34.98], [-6.88, 5.98, 34.98], [-7.24, 7.65, 34.98], [-7.95, 8.4, 33.54], [-3.47, 8.85, 33.53], [-6.7, 9.71, 33.54], [-5.63, 7.25, 32.86], [-8.2, 7.43, 32.18], [-7.8, 5.68, 32.19], [-5.78, 10.05, 32.19], [-6.03, 9.05, 30.73], [-7.2, 7.78, 30.75], [-5.24, 5.56, 30.81], [-6.83, 5.99, 30.75], [-4.01, 6.88, 30.71], [-4.36, 8.56, 30.74], [-4.98, 9.35, 29.25], [-9.14, 7.19, 29.25], [-7.38, 6.79, 29.26], [-7.69, 9.48, 28.92], [-5.15, 8.26, 27.88], [-5.62, 6.47, 28.29], [-6.65, 7.57, 27.93], [-1.98, 4.28, 39.33], [-3.13, 3.03, 39.37], [-2.37, 5.9, 39.02], [-4.09, 6.4, 39.01], [-4.77, 3.47, 39.25], [-5.2, 5.13, 39.25], [-0.99, 4.85, 37.86], [-1.46, 6.56, 37.72], [0.22, 6.19, 37.77], [-3.68, 4.68, 37.16], [-1.25, 3.88, 36.44], [-2.08, 7.35, 36.4], [-2.52, 2.63, 36.41], [-4.02, 6.8, 34.99], [-5.18, 5.54, 34.98], [-3.2, 3.35, 34.98], [-4.79, 3.77, 34.98], [-1.96, 4.68, 34.98], [-2.33, 6.35, 34.98], [-3.04, 7.1, 33.54], [-2.24, 3.65, 33.53], [-5.47, 4.51, 33.54], [-0.71, 5.95, 32.86], [-3.32, 6.11, 32.17], [-2.85, 4.39, 32.18], [-4.54, 4.79, 32.2], [-4.85, 3.8, 30.75], [-2.32, 6.44, 30.72], [-0.33, 4.26, 30.69], [-1.95, 4.67, 30.67], [0.9, 5.6, 30.76], [-3.16, 3.36, 30.76], [-3.85, 4.11, 29.31], [-4.44, 5.84, 29.27], [-2.72, 5.49, 29.21], [-2.81, 8.12, 28.8], [-4.16, 3.32, 27.76], [0.08, 5.69, 28.16], [-1.56, 6.05, 28.22]], "largest_force_eV_per_A": 0.075}, "notes_on_the_results": {"warnings": ["The Fermi level has reached r²SCAN's own conduction band, whose carriers hold it back, so the barriers are less sure. The edges are read just behind the relaxed atoms."]}, "run_times": ["structure search with the learned potential PET-MAD and D3 (237 atoms): 600 s on 16 vCPUs (Intel Xeon).", "r²SCAN+rVV10 potentials and edges of a bulk crystal in our DFT code (16 atoms): 6 s on 16 vCPUs (AMD EPYC).", "HSE06 band edges of a bulk crystal in our DFT code (16 atoms): 13 s on 16 vCPUs (Intel Xeon).", "r²SCAN+rVV10 relaxation of a slab in our DFT code, 5 runs (117 to 237 atoms): 110 to 2,513 s each on 16 vCPUs (AMD EPYC, Intel Xeon).", "r²SCAN+rVV10 single point of a slab in our DFT code, 2 runs (237 atoms): 319 to 355 s each on 60 vCPUs (Intel Xeon).", "r²SCAN+rVV10 single point of a slab in our DFT code, 3 runs (117 to 120 atoms): 85 to 166 s each on 16 vCPUs (AMD EPYC, Intel Xeon)."]}